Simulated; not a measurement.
{"formula": "Gd2WO6", "space_group": "P2/c", "property": "phonon spectrum", "method": {"name": "harmonic phonons by finite displacements in r²SCAN", "program": "The DFT code for the forces and phonopy 4.13 for the interpolation, with our own scripts for the force constants and sums", "known_error": "In our tests of r²SCAN on magnetic insulators, mostly with a U, the highest optical frequency at Γ, without any longitudinal shift, was typically 1% from the measured one and at worst 35% (17 crystals), and the entropy, which lacks the spins' part, up to 22% too low (4)."}, "notes": ["The force constants are from frozen waves at 8 distinct wavevectors, on a superlattice that is at least 10 Å across.", "The LO–TO splitting is from Born charges and ε∞ found by perturbation theory with PBEsol+U, on the crystal as relaxed in PBEsol+U, with a U of 6.2 eV on W, so the longitudinal modes and the highest frequency are less sure than the rest.", "The optical frequencies at Γ are without the shift of the longitudinal modes.", "The sums over the modes are given whether or not the crystal survives to each temperature, and leave out anharmonicity, thermal expansion and the spins' part.", "An instability between the calculated wavevectors could be missed, as could a weak one to a uniform strain.", "The Debye temperature is that of a Debye spectrum with the same mean frequency, and can lie far from the usual one, which rests on the sound waves.", "The dispersion's lines are in the reciprocal axes of the conventional cell, and run from Γ up to the wave that doubles the primitive cell. A point with * is interpolated, which is least sure for the lowest branches, and can make a real mode imaginary. At ζ = 0 the longitudinal modes have their shift for that direction. Only the lowest and the highest modes are listed, and … stands for the rest.", "Wavevectors q are in the reciprocal axes of the conventional cell.", "The values leave out spin–orbit coupling.", "The remaining notes are on the crystal's structure and ground state.", "In a wide-gap oxide of Ti, V, Nb, Ta, Mo or W, the gap in r²SCAN is typically 0 to 15% below the measured edge of absorption, by our tests.", "r²SCAN can choose the wrong magnetic order, or give one to a crystal that really has none."], "caution": "The crystal's structure or ground state is in some doubt; see the notes after the results.", "structure": {"cell": {"a": 7.702, "b": 5.405, "c": 11.492, "beta": 104.12}, "sites": [["Gd", "2e", 0, 0.1825, 0.25], ["Gd", "2f", 0.5, 0.2363, 0.25], ["Gd", "4g", 0.2991, 0.3085, 0.9229], ["W", "4g", 0.2208, 0.248, 0.6128], ["O", "4g", 0.0069, 0.1414, 0.889], ["O", "4g", 0.1362, 0.3483, 0.4544], ["O", "4g", 0.2092, 0.4909, 0.2266], ["O", "4g", 0.2826, 0.0378, 0.7691], ["O", "4g", 0.3527, 0.0142, 0.0703], ["O", "4g", 0.4354, 0.4624, 0.6038]], "relaxed_in": "r²SCAN", "starting_structure": "a guess, made by putting other elements into another crystal's structure, and relaxing or resizing it with learned potentials"}, "values": {"has_imaginary_modes": false, "highest_frequency_cm-1": 846, "optical_frequencies_at_gamma_cm-1": [65, 65, 78, 80, 82, 90, 102, 102, 105, 107, 109, 112, 116, 121, 122, 134, 134, 139, 141, 143, 143, 148, 153, 154, 157, 160, 162, 168, 170, 177, 182, 191, 201, 221, 223, 224, 228, 240, 247, 252, 260, 263, 269, 270, 271, 275, 276, 280, 284, 292, 301, 308, 312, 326, 328, 338, 349, 349, 357, 368, 381, 383, 389, 391, 406, 407, 416, 429, 432, 439, 445, 452, 453, 466, 474, 487, 491, 508, 509, 511, 512, 535, 536, 543, 545, 567, 577, 580, 582, 583, 609, 610, 624, 629, 649, 653, 669, 676, 694, 710, 765, 823, 825, 826, 827], "highest_longitudinal_frequency_at_gamma_cm-1": 844, "frequencies_at_zone_boundary_cm-1": {"q = (0, 0, 1/2)": [42, 42, 45, 45, 71, 71, 78, 78, 92, 92, 101, 101, 109, 109, 118, 118, 124, 124, 131, 131, 134, 134, 143, 143, 149, 149, 155, 155, 162, 162, 178, 178, 187, 187, 197, 197, 224, 224, 229, 229, 244, 244, 256, 256, 265, 265, 268, 268, 276, 276, 288, 288, 299, 299, 320, 320, 326, 326, 338, 338, 362, 362, 386, 386, 396, 396, 403, 403, 414, 414, 431, 431, 441, 441, 455, 455, 482, 482, 493, 493, 510, 510, 515, 515, 539, 539, 555, 555, 568, 568, 583, 583, 604, 604, 628, 628, 640, 640, 677, 677, 684, 684, 756, 756, 824, 824, 831, 831], "q = (1/2, 0, 0)": [45, 56, 58, 64, 74, 80, 84, 88, 92, 95, 102, 102, 107, 108, 111, 112, 120, 127, 128, 136, 138, 138, 143, 150, 150, 157, 159, 163, 168, 172, 172, 177, 182, 184, 189, 191, 216, 222, 229, 234, 242, 243, 253, 259, 260, 262, 266, 274, 276, 277, 280, 282, 299, 300, 317, 317, 325, 333, 335, 346, 351, 353, 360, 374, 377, 403, 407, 408, 419, 427, 434, 444, 451, 451, 458, 464, 470, 482, 489, 489, 502, 509, 511, 522, 534, 535, 544, 546, 555, 579, 580, 606, 607, 610, 610, 622, 645, 649, 649, 665, 680, 695, 763, 786, 820, 823, 829, 846], "q = (1/2, 0, 1/2)": [50, 50, 67, 67, 73, 73, 86, 86, 97, 97, 106, 106, 109, 109, 113, 113, 124, 124, 128, 128, 136, 136, 141, 141, 147, 147, 158, 158, 168, 168, 176, 176, 188, 188, 198, 198, 220, 220, 233, 233, 239, 239, 256, 256, 260, 260, 268, 268, 279, 279, 285, 285, 303, 303, 312, 312, 332, 332, 337, 337, 358, 358, 362, 362, 388, 388, 407, 407, 421, 421, 435, 435, 456, 456, 460, 460, 472, 472, 493, 493, 505, 505, 525, 525, 536, 536, 542, 542, 555, 555, 597, 597, 609, 609, 624, 624, 640, 640, 658, 658, 695, 695, 777, 777, 821, 821, 836, 836], "q = (0, 1/2, 0)": [64, 73, 81, 82, 83, 83, 87, 96, 96, 96, 97, 98, 104, 106, 107, 109, 109, 113, 117, 119, 141, 144, 144, 148, 152, 161, 161, 166, 169, 171, 175, 176, 186, 190, 198, 200, 233, 234, 235, 237, 244, 246, 246, 264, 272, 278, 286, 292, 295, 296, 298, 305, 305, 306, 316, 320, 328, 341, 343, 344, 349, 352, 363, 365, 369, 374, 381, 412, 418, 425, 428, 436, 445, 448, 457, 467, 488, 489, 504, 508, 511, 512, 519, 519, 525, 529, 533, 541, 544, 557, 577, 580, 587, 596, 598, 653, 663, 668, 682, 683, 706, 709, 712, 720, 822, 823, 824, 825], "q = (1/2, 1/2, 0)": [65, 70, 75, 87, 87, 91, 93, 96, 96, 99, 101, 103, 105, 109, 110, 111, 126, 127, 128, 131, 137, 137, 142, 146, 156, 156, 159, 162, 166, 171, 172, 175, 190, 191, 192, 197, 226, 226, 231, 240, 253, 256, 256, 264, 275, 283, 283, 286, 289, 298, 301, 307, 310, 312, 313, 319, 324, 342, 343, 345, 349, 354, 361, 367, 382, 382, 385, 390, 412, 421, 427, 449, 451, 460, 463, 466, 485, 491, 496, 499, 511, 514, 515, 520, 524, 525, 527, 528, 546, 565, 574, 582, 584, 599, 624, 628, 652, 663, 691, 697, 701, 703, 724, 729, 820, 822, 826, 832], "q = (1/2, 1/2, 1/2)": [69, 69, 79, 79, 85, 85, 92, 92, 99, 99, 102, 102, 109, 109, 117, 117, 121, 121, 132, 132, 135, 135, 142, 142, 157, 157, 162, 162, 168, 168, 175, 175, 190, 190, 195, 195, 227, 227, 236, 236, 254, 254, 258, 258, 279, 279, 289, 289, 294, 294, 306, 306, 309, 309, 313, 313, 339, 339, 343, 343, 349, 349, 370, 370, 377, 377, 392, 392, 407, 407, 446, 446, 453, 453, 460, 460, 487, 487, 498, 498, 512, 512, 515, 515, 524, 524, 540, 540, 546, 546, 578, 578, 600, 600, 616, 616, 656, 656, 700, 700, 702, 702, 725, 725, 820, 820, 830, 830], "q = (0, 1/2, 1/2)": [70, 70, 79, 79, 84, 84, 90, 90, 91, 91, 96, 96, 103, 103, 105, 105, 121, 121, 126, 126, 134, 134, 148, 148, 158, 158, 166, 166, 170, 170, 172, 172, 185, 185, 201, 201, 235, 235, 237, 237, 245, 245, 258, 258, 277, 277, 291, 291, 293, 293, 302, 302, 308, 308, 317, 317, 331, 331, 342, 342, 349, 349, 363, 363, 372, 372, 404, 404, 412, 412, 430, 430, 455, 455, 460, 460, 486, 486, 505, 505, 509, 509, 516, 516, 530, 530, 542, 542, 551, 551, 577, 577, 596, 596, 610, 610, 676, 676, 686, 686, 705, 705, 715, 715, 823, 823, 824, 824]}, "dispersion_cm-1": {"(ζ, 0, 0)": {"ζ = 0": [0, 0, 0, 65, 65, 79, 80, 82, 90, 102, 102, 106, 108, 109, 112, 116, 121, 122, "…", 765, 823, 825, 827, 843], "ζ = 1/4*": [28, 32, 56, 68, 69, 75, 80, 83, 86, 98, 100, 106, 107, 110, 111, "…", 776, 821, 824, 829, 845], "ζ = 1/2": [45, 55, 58, 64, 74, 79, 84, 88, 92, 95, 102, 102, 107, 108, 111, "…", 786, 820, 823, 829, 846]}, "(0, ζ, 0)": {"ζ = 0": [0, 0, 0, 65, 65, 78, 80, 82, 90, 102, 102, 105, 107, 109, 112, 116, 121, 123, "…", 765, 823, 825, 826, 829], "ζ = 1/4*": [39, 47, 69, 74, 77, 82, 87, 87, 96, 98, 100, 102, 106, 106, 111, "…", 746, 823, 825, 826, 826], "ζ = 1/2": [64, 73, 81, 82, 83, 83, 87, 96, 96, 96, 97, 98, 104, 106, 107, "…", 720, 822, 823, 824, 825]}, "(0, 0, ζ)": {"ζ = 0": [0, 0, 0, 65, 65, 80, 82, 82, 90, 102, 102, 106, 108, 109, 112, 116, 121, 122, 134, "…", 765, 823, 825, 827, 834], "ζ = 1/4*": [22, 23, 40, 58, 65, 69, 77, 86, 93, 100, 103, 106, 107, 110, 114, "…", 763, 823, 825, 828, 833], "ζ = 1/2": [42, 42, 45, 45, 71, 71, 78, 78, 92, 92, 101, 101, 109, 109, 118, 118, 124, 124, 131, 131, 134, 134, 143, 143, 149, 149, 155, 155, 162, 162, "…", 677, 677, 684, 684, 756, 756, 824, 824, 831, 831]}}, "density_of_states": {"bin_width_cm-1": 50, "percent_of_modes": [1, 9, 13, 11, 6, 9, 8, 6, 6, 6, 8, 4, 3, 4, 2, 1, 4]}, "mean_frequency_cm-1": 348, "mean_frequency_by_element_cm-1": {"Gd": 137, "W": 198, "O": 443}, "debye_temperature_of_the_mean_frequency_K": 668, "widest_gap_cm-1": 32, "branch_groups": [{"branches": 36, "range_cm-1": [0, 203], "kinetic_energy_percent": {"Gd": 62, "W": 25, "O": 14}}, {"branches": 68, "range_cm-1": [216, 787], "kinetic_energy_percent": {"O": 93}}, {"branches": 4, "range_cm-1": [819, 846], "kinetic_energy_percent": {"O": 99}}], "zero_point_energy_meV_per_atom": 64.7, "vibrational_free_energy_meV_per_atom": {"50 K": 65, "100 K": 63, "200 K": 53, "298 K": 35, "600 K": -56, "1000 K": -231}, "vibrational_entropy_J_per_K_mol_atoms": {"50 K": 1.6, "100 K": 5.6, "200 K": 13.8, "298 K": 20.8, "600 K": 35.8, "1000 K": 48.0}, "isochoric_heat_capacity_J_per_K_mol_atoms": {"50 K": 3.5, "100 K": 8.5, "200 K": 15.5, "298 K": 19.2, "600 K": 23.2, "1000 K": 24.3}, "isochoric_specific_heat_at_298_K_J_per_g_K": 0.291, "mean_on_site_force_constant_N_per_m": {"Gd": 218, "W": 667, "O": 216}, "rms_displacement_along_one_axis_at_298_K_Å": {"Gd": 0.066, "W": 0.056, "O": 0.079}, "rms_displacement_along_one_axis_at_0_K_Å": {"Gd": 0.031, "W": 0.026, "O": 0.055}, "rms_displacement_by_axis_at_298_K_Å": {"Gd": {"a": 0.069, "b": 0.065, "c": 0.065}, "W": {"a": 0.059, "b": 0.053, "c": 0.055}, "O": {"a": 0.081, "b": 0.08, "c": 0.077}}}, "ground_state": {"method": "r²SCAN", "program": "dft", "energy_above_hull_meV_per_atom": 0, "magnetic_order": "antiferromagnetic", "kind_of_order_is_decided_in_this_method": false}, "notes_on_the_results": {"notes": ["The zone's boundary is listed only where a wave doubles the cell. The softest mode there has 56% of its kinetic energy on Gd, 31% on W and 13% on O, and moves the atoms mostly along a. Gd moves furthest.", "The forces are those of its calculated antiferromagnetic order at 0 K.", "The remaining notes are on the crystal's structure and ground state.", "The magnetic order is undecided, since the lowest states are too close to rank with confidence."]}, "run_times": {"this_property": ["r²SCAN single point, 249 runs (spin-polarised): from 45 s (36 atoms, 32 k-points) to 2.2 min (72 atoms, 16 k-points) on 16 vCPUs (AMD EPYC), summing to 6.8 h.", "PBEsol+U single point (36 atoms, 18 k-points, spin-polarised): 49 s on 4 vCPUs (AMD EPYC).", "PBEsol+U single point (36 atoms, 105 k-points, spin-polarised): 79 s on 16 vCPUs (AMD EPYC).", "PBEsol+U relaxation (36 atoms, 18 k-points, spin-polarised, 6 steps): 35 s on 16 vCPUs (AMD EPYC).", "PBEsol+U single point with band energies, 2 runs (36 atoms, 105 k-points, spin-polarised): 71 s (bands at 6 k-points) and 2.0 min (bands at 77 k-points) on 16 vCPUs (AMD EPYC).", "PBEsol+U DFPT permittivity and Born charges with their ground state (36 atoms, 18 k-points, further k-points of its own for the field's response, spin-polarised): 2.1 min on 16 vCPUs (AMD EPYC).", "phonopy, phonon spectrum and thermal properties from given force constants (36 atoms): 18 s on 4 vCPUs (Intel Xeon).", "phonopy, phonon density of states from given force constants (36 atoms): 7 s on 4 vCPUs (Intel Xeon).", "phonopy, phonon dispersion from given force constants (36 atoms): 2 s on 4 vCPUs (Intel Xeon).", "Together these used 110 vCPU-hours."]}}